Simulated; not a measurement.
{"reaction": "MoO2Cl2 + (CH3)2NNH2 → MoO2(CH3N(CH3)NH)Cl + HCl", "what": "Protolysis in the gas: the CH3N(CH3)NH of (CH3)2NNH2 takes the place of Cl on Mo, and that leaves with its H.", "about": "One reaction of two uncharged molecules in the gas. The first is a precursor for atomic layer or chemical vapour deposition, a fragment of one or the product of its earlier exchanges, and the other a co-reactant, etchant, by-product or radical that it may meet. Such reactions run where doses overlap, and are only analogues of those on a surface. The reaction was listed by rule, so the same pair may react faster in another way, and its molecules may never have been made. Each is taken as a monomer, though some, such as BH3 and many of Al's, dimerise. Formulas show which atoms are joined, and no multiple bonds.", "method": {"program": "PySCF 2.15.1, in Gaussian basis sets with density fitting. Elements beyond Kr have scalar-relativistic core potentials, and lighter ones no relativity.", "search": "The learned potential OrbMol-v2 searched each molecule's shapes, conformers and spins. It sought the path from random guesses with the bonds half made, and by drawing the free molecules together, and followed each saddle down on both sides. Isomers of one complex are taken to interconvert freely.", "structures": "The lowest few forms of each molecule and the lowest path's saddles were relaxed in ωB97X-D3(BJ), in def2-TZVP with def2-SVP on C and H. So were that path's intermediates, and the reactants' complex and the deepest one where the potential binds them by over 34 kJ/mol, in one whole spin. That functional also gave the harmonic vibrations (by finite differences), the dipoles, the Mayer bond orders and the Hirshfeld charges, whose free atoms are spherical, spin-restricted Hartree–Fock ones.", "energies": "Single points on those structures in def2-TZVPD, with no counterpoise correction. ωB97M-V is the main method, and each molecule has the spin that is lowest in it. Open shells are unrestricted, and so is a singlet saddle, pair's complex or molecule with a partly filled d shell, where ωB97X-D3(BJ) finds that lower. Those states were tested for stability only in that functional, from which the others start. The d⁰ molecules of Cr, Ru and Os were tested too, unless a doubt says otherwise, but are taken as open shells only where all four functionals prefer that by 8 kJ/mol or more, since exact exchange favours it. Other singlet molecules are restricted and untested. r²SCAN has no exact exchange, and usually puts barriers too low. Spin–orbit coupling is left out, but for the levels of free O, OH and halogen atoms, which are from separate first-order PBE0 runs in our DFT code.", "CCSD(T)": "On restricted Hartree–Fock orbitals with a frozen core, in def2-TZVPP, plus MP2's change on going to def2-QZVPP. It isn't extrapolated to a complete basis. Transition metals' outer s and p shells, and the d shells of Ga to Br and In to I, are correlated in these valence bases with no counterpoise correction, which overbinds their saddles and complexes (by up to 26 kJ/mol, or 39%, in a few tests in MP2).", "thermal_terms": "Ideal gases at 1 bar, of rigid rotors with unscaled harmonic vibrations, each in one conformer. The entropy of modes under about 100 cm⁻¹ is damped by Grimme's formula. All the methods share these terms.", "rates": "Transition-state theory from the free reactants over each saddle, with Eckart's tunnelling. That is in series with their meeting, as hard spheres 5 Å across, and with the products' parting, by detailed balance with such a meeting (or for a single product, with its falling apart at kT/h). They're forward rates, in the limit of high pressure, with any complex in a steady state. An error of 10 kJ/mol changes one eightfold at 300 °C. The shared entropies' error can be tenfold too, and isn't in the spread."}, "known_errors": ["Against measurements on small molecules, ωB97M-V missed three of our five marks. Its reaction enthalpies are off by 7 kJ/mol on average (8%) in 27 cases with no transition metal, which passed, and by 20 (24%) in 14 with one, which missed. Its 16 rates of abstraction are off threefold on average, which passed. Its 12 other rates are off twentyfold, and their changes between like cases by 106%, which missed. The worst are its only two of transition metals: Ti(NMe2)4 with NH3 is ten million times too slow, for no known reason, and Fe(CO)4 with H2, which changes spin, 20,000 times too fast. Its 20 activation energies are off by 7 kJ/mol (42%), which missed. In that order CCSD(T), which lacks that Ti case, is off by 6%, 16%, elevenfold, eightfold and 21%. Four more cases have no calculated rate. Nearly all the rates are of silanes and germanes, and none is of Mo, W, Ru, Rh or Ir, nor of an exchange between centres, a silylation, an addition to an oxo or a transfer of O.", "In 47 random cases with a rate, most of them small, a separate search from other random starts gave one over ten times higher in 1 (2%), by 300,000 times, and over ten times lower in 2.", "DFT refines only the potential's lowest saddle for a stage, unless that fails. "], "molecules": {"MoO2Cl2": {"spin": "singlet", "reacting_bonds": ["Mo–Cl 2.24 Å, order 1.00"], "charges_e": ["Mo +0.89"], "dipole_D": 1.02, "symmetry_number": 2}, "(CH3)2NNH2": {"spin": "singlet", "reacting_bonds": ["H–N 1.01 Å, order 0.99"], "dipole_D": 1.7, "symmetry_number": 1}, "MoO2(CH3N(CH3)NH)Cl": {"spin": "singlet", "reacting_bonds": ["Mo–N 2.01 Å, order 0.86; summed over that group's 2 donor atoms, 1.35"], "charges_e": ["Mo +0.84"], "dipole_D": 7.06, "symmetry_number": 1}, "HCl": {"spin": "singlet", "reacting_bonds": ["H–Cl 1.28 Å, order 0.99"], "dipole_D": 1.26, "symmetry_number": 1}}, "reaction_enthalpy_at_298_K_kJ_mol": {"ωB97M-V": -5.0, "PW6B95-D3(BJ)": -0.5, "PBE0-D3(BJ)": -1.9, "r²SCAN-D4": 1.8, "CCSD(T)": -10.1, "range": "11.9 kJ/mol, of values near zero", "signs": "too near zero to tell"}, "of_which_zero_point_kJ_mol": -10.9, "reaction_entropy_at_298_K_J_mol_K": -32.8, "ωB97M-V_reaction_free_energy_at_1_bar_kJ_mol": {"100 °C": 7.5, "200 °C": 10.9, "300 °C": 14.1, "400 °C": 17.2}, "paths": [{"whole_spin": "singlet", "tries": 128, "path": "The lowest found. A lower one may exist.", "stages": [{"saddle_between": "the reactants' complex and the products' complex, by descents in DFT", "imaginary_mode_cm-1": "490i", "enthalpy_over_the_free_reactants_at_298_K_kJ_mol": {"ωB97M-V": 10.0, "PW6B95-D3(BJ)": 12.6, "PBE0-D3(BJ)": 1.9, "r²SCAN-D4": 0.5, "CCSD(T)": 5.7, "range": "12.1 kJ/mol, of values near zero", "signs": "too near zero to tell"}, "of_which_zero_point_kJ_mol": -6.7, "entropy_at_298_K_J_mol_K": -187.6, "parting": ["Mo–Cl 3.31 Å, order 0.19", "H–N 1.21 Å, order 0.48"], "forming": ["Mo–N 2.11 Å, order 0.58; summed over that group's 2 donor atoms, 0.99", "H–Cl 1.61 Å, order 0.52"], "charge_on_the_first_reactants_atoms_e": -0.38, "structure_Å": "Mo 0.00 0.00 0.00; Cl -1.01 3.08 -0.70; Cl -2.13 -0.40 -0.66; O 0.05 0.68 1.52; O 0.72 -1.51 0.06; C 2.22 2.24 -0.33; H 2.91 2.01 0.49; H 2.74 2.79 -1.14; H 1.38 2.84 0.04; N 1.71 0.96 -0.86; C 2.78 0.10 -1.40; H 3.48 -0.12 -0.59; H 2.35 -0.85 -1.75; H 3.30 0.62 -2.21; N 0.59 1.07 -1.73; H -0.06 2.07 -1.52; H 0.75 0.73 -2.67"}], "lowest_complexes_found": [{"what": "the reactants' complex", "enthalpy_over_the_free_reactants_at_298_K_kJ_mol": {"ωB97M-V": -88.1, "PW6B95-D3(BJ)": -84.1, "PBE0-D3(BJ)": -84.9, "r²SCAN-D4": -87.8, "range": "4.0 kJ/mol, 5% of their mean size", "signs": "agree"}, "entropy_at_298_K_J_mol_K": -187.9, "parting": ["Mo–Cl 2.34 Å, order 0.88", "H–N 1.02 Å, order 0.97"], "forming": ["Mo–N 2.32 Å, order 0.45; summed over that group's 2 donor atoms, 0.48", "H–Cl 2.49 Å, order 0.04"], "charge_on_the_first_reactants_atoms_e": -0.25}]}], "rates": {"°C": [100, 200, 300, 400], "log10_rate_constant_cm3_per_molecule_and_s": {"ωB97M-V": [-17.6, -17.2, -16.9, -16.6], "PW6B95-D3(BJ)": [-18.0, -17.5, -17.1, -16.8], "PBE0-D3(BJ)": [-16.5, -16.3, -16.1, -16.0], "r²SCAN-D4": [-16.2, -16.1, -16.0, -15.9], "CCSD(T)": [-17.0, -16.7, -16.5, -16.3], "range": [1.8, 1.4, 1.1, 0.9]}, "ωB97M-V_log10_chance_per_collision": [-8.1, -7.7, -7.5, -7.3], "ωB97M-V_limited_at_300_°C_by": "a saddle", "ωB97M-V_tunnelling_factor_at_the_highest_saddle": [1.2, 1.1, 1.1, 1.1]}, "run_times": ["search over shapes, conformers and spins, with the learned potential OrbMol-v2, 4 runs (2 to 15 atoms): 10 to 62 s each on 4 vCPUs (AMD EPYC, Intel Xeon).", "ωB97X-D3(BJ) relaxations and vibrations, and single points in four functionals, in PySCF, 2 runs (5 to 15 atoms): 182 to 1,812 s each on 8 vCPUs (AMD EPYC, Intel Xeon).", "ωB97X-D3(BJ) relaxations and vibrations, and single points in four functionals, in PySCF, 2 runs (2 to 12 atoms): 8 to 291 s each on 4 vCPUs (AMD EPYC).", "search for a reaction's path, with the learned potential OrbMol-v2, 2 runs (17 atoms): 336 to 465 s each on 16 vCPUs (AMD EPYC, Intel Xeon).", "ωB97X-D3(BJ) saddle search and vibrations, and single points in four functionals, in PySCF (17 atoms): 3,086 s on 16 vCPUs (Intel Xeon).", "ωB97X-D3(BJ) relaxation of a complex, its vibrations, and single points in four functionals, in PySCF (17 atoms): 1,031 s on 16 vCPUs (AMD EPYC).", "CCSD(T) in a triple-zeta basis, and MP2 in that and a quadruple-zeta one, in PySCF, 2 runs (15 to 17 atoms): 3,664 to 6,394 s each on 32 vCPUs (AMD EPYC).", "CCSD(T) in a triple-zeta basis, and MP2 in that and a quadruple-zeta one, in PySCF, 2 runs (5 to 12 atoms): 304 to 357 s each on 8 vCPUs (AMD EPYC).", "CCSD(T) in a triple-zeta basis, and MP2 in that and a quadruple-zeta one, in PySCF (2 atoms): 4 s on 4 vCPUs (AMD EPYC)."]}